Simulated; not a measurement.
{"property": "segregation of a dopant, solute or vacancy to a planar fault", "host": "W", "host_structure": "bcc", "fault": "top of the slip by 1/2[1 1 -1] on (1 1 2)", "guest": "Ta on a site of W", "series": ["Guests on sites of W at the top of the slip by 1/2[1 1 -1] on (1 1 2) in bcc W"], "definition": "A segregation energy is that of the cell with the guest at a site, less that with it at the reference, 11.1 Å from the fault's middle. A negative one means that the fault binds the guest. The crystal has slipped by 0.43 of the vector, where its energy is highest, so a negative one lowers the barrier to slip.", "method": "r²SCAN, with plane waves and PAW, in a fixed periodic cell of 102 sites, in which the faults lie 22 Å apart and the guest 9.0 Å from its images. The learned potential PET-MAD, which knows no charge, relaxed 15 starts, with the guest or its neighbours pushed off each site. r²SCAN relaxed every atom, from each ideal site, keeping each start's symmetry, with each atomic plane's centre held sideways. The plane waves faded out smoothly about a cutoff of 330 eV, with Gaussian smearing of 0.2 eV, and energies are taken to zero width. It was relaxed on 4×4×1 k-points, and its energy is on 7×7×2. The DFT code's search for lower electronic states ran on each final structure, on the coarser mesh, and included magnetic ones. PBEsol and RPBE repeated the main sites as single points on r²SCAN's structures, at 330 and 330 eV. The structures were scaled by 0.995 for PBEsol and 1.009 for RPBE, which brings the pure host to that functional's own volume. There is no spin–orbit coupling, and no vibration or temperature. Neighbours are listed out to 3.35 Å, or to 1.22 times the nearest one's distance if that is more.", "known_errors": "These segregation energies haven't been checked against measurements. Wider or longer cells, or denser k-meshes, moved the energies of ten substitutional solutes in nonmagnetic elemental metals by 0.005 eV (5%) on average, and at most by 0.02. Larger cells weren't tried in compounds. A search with three times the starts and no symmetry changed one of 13 cases drawn at random, none of them an interstitial, by over 0.01 eV. That was Ni in TiN, by 0.06, which can leave its site in several directions. A metal's expansion is an estimate, corrected by the finer mesh's stress and a guessed stiffness, and can differ by 0.05 Å from its relaxed structure's.", "segregation_energy_on_the_site_nearest_the_fault's_middle_eV": {"r2SCAN": 0.033, "PBEsol": 0.068, "RPBE": 0.055}, "agreement": "The methods agree on the sign. They span 0.035, or 67% of their mean size.", "sites": [{"height_ang": -0.75, "segregation_energy_eV": {"r2SCAN": 0.033, "PBEsol": 0.068, "RPBE": 0.055}, "r2SCAN": {"without_the_guest": {"neighbours_ang": "2 W at 2.713, 5 W at 2.743, 1 W at 2.869, 3 W at 3.168", "bader_charge_e": -0.03}, "neighbours_ang": "2 W at 2.748, 2 W at 2.777, 1 W at 2.785, 1 W at 2.810, 1 W at 2.830, 1 W at 2.857, 2 W at 3.178, 1 W at 3.202", "move_off_the_site_ang": 0.04, "bader_charge_e": 0.75, "segregation_on_the_coarser_mesh_eV": 0.026}}, {"height_ang": -2.04, "segregation_energy_eV": {"r2SCAN": 0.053, "PBEsol": 0.075, "RPBE": 0.064}, "r2SCAN": {"without_the_guest": {"neighbours_ang": "1 W at 2.736, 4 W at 2.743, 2 W at 2.747, 1 W at 2.869, 1 W at 3.162, 4 W at 3.169", "bader_charge_e": 0.03}, "neighbours_ang": "1 W at 2.757, 4 W at 2.769, 1 W at 2.779, 1 W at 2.785, 1 W at 2.871, 2 W at 3.157, 1 W at 3.177, 2 W at 3.189", "move_off_the_site_ang": 0.03, "bader_charge_e": 0.82, "segregation_on_the_coarser_mesh_eV": 0.041}}, {"height_ang": -3.34, "segregation_energy_eV": {"r2SCAN": 0.077}, "r2SCAN": {"without_the_guest": {"neighbours_ang": "1 W at 2.732, 2 W at 2.738, 5 W at 2.745, 1 W at 3.158, 2 W at 3.163, 3 W at 3.170", "bader_charge_e": 0.01}, "neighbours_ang": "3 W at 2.757, 4 W at 2.762, 1 W at 2.766, 3 W at 3.168, 3 W at 3.175", "move_off_the_site_ang": 0.0, "bader_charge_e": 0.8, "segregation_on_the_coarser_mesh_eV": 0.065}}, {"height_ang": -9.8, "segregation_energy_eV": {"r2SCAN": -0.008}, "r2SCAN": {"without_the_guest": {"neighbours_ang": "8 W at 2.744, 6 W at 3.169", "bader_charge_e": 0.0}, "neighbours_ang": "8 W at 2.762, 6 W at 3.174", "move_off_the_site_ang": 0.0, "bader_charge_e": 0.81, "segregation_on_the_coarser_mesh_eV": -0.011}}, {"height_ang": -11.09, "role": "the reference", "stands_at_eV": 0.0, "r2SCAN": {"without_the_guest": {"neighbours_ang": "8 W at 2.744, 6 W at 3.169", "bader_charge_e": 0.0}, "neighbours_ang": "8 W at 2.762, 6 W at 3.174", "move_off_the_site_ang": 0.0, "bader_charge_e": 0.81}}], "relaxation_volume_at_the_reference_from_the_cell's_pressure_r2SCAN_ang3": 1.6, "clean_fault_r2SCAN": {"energy_mJ_per_m2": 2019, "expansion_along_the_normal_ang": 0.19, "volume_for_each_site_ang3": 16.05}, "perfect_crystal_r2SCAN": {"space_group": "Im-3m (229)", "unstrained_cell_to_which_the_indices_refer": {"a_ang": 3.169, "b_ang": 3.169, "c_ang": 3.169, "alpha": 90.0, "beta": 90.0, "gamma": 90.0}, "bulk_modulus_at_fixed_shape_and_sites_GPa": 319}, "structures_r2SCAN": {"about": "The atoms are those nearest the guest, in Å from it, with z along the fault's normal.", "cell_ang": [[0.0, -8.963, 0.0], [8.233, 4.482, 0.0], [0.65, -2.241, 22.181]], "at_a_height_of_-0.75_ang": ["Ta 0.000 0.000 0.000", "W -0.275 -2.292 1.490", "W -0.276 2.293 1.489", "W -0.928 -2.252 -1.334", "W -0.928 2.253 -1.334", "W 0.910 0.001 -2.632", "W 2.809 0.002 -0.043", "W -2.830 0.001 -0.045", "W 0.635 0.001 2.786", "W 1.824 -2.233 -1.332", "W 1.825 2.235 -1.333", "W -1.839 0.001 -2.621", "W -2.094 0.001 2.751", "W 2.461 -2.233 1.468", "W 2.464 2.236 1.467", "W -3.006 -2.244 1.468", "W -3.009 2.247 1.467", "W 3.384 0.002 2.760", "W -0.009 4.483 -0.057", "W -3.666 -2.235 -1.336", "W -3.665 2.238 -1.335", "W -0.009 -2.239 -3.912", "W -0.008 2.241 -3.913", "W 3.659 0.001 -2.636", "W -1.190 2.246 4.067", "W -1.191 -2.243 4.068", "W 1.559 -2.241 4.065", "W 1.559 2.244 4.065"], "at_the_reference": ["Ta 0.000 0.000 0.000", "W 2.761 0.000 0.001", "W -2.761 0.000 -0.001", "W 0.919 -2.255 1.303", "W 0.918 0.000 -2.605", "W -0.918 0.000 2.605", "W -0.919 2.255 -1.303", "W 0.919 2.255 1.303", "W -0.919 -2.255 -1.303", "W 1.833 -2.242 -1.296", "W -1.833 2.242 1.296", "W 1.834 2.242 -1.296", "W -1.834 -2.242 1.296", "W 1.833 0.000 2.592", "W -1.833 0.000 -2.592", "W 3.658 -2.241 1.297", "W -3.658 2.241 -1.297", "W 0.000 4.482 0.000", "W 3.659 2.241 1.297", "W -3.659 -2.241 -1.297", "W -3.660 0.000 2.591", "W 3.660 0.000 -2.591", "W 0.000 -2.244 -3.886", "W 0.000 2.244 3.886", "W 0.000 2.243 -3.886", "W 0.000 -2.243 3.886"]}, "run_times": ["r²SCAN relaxation of the perfect crystal, in the DFT code (1 atoms): 11 s on 8 vCPUs (AMD EPYC).", "r²SCAN single points of the perfect crystal, in the DFT code (17 atoms): 306 s on 8 vCPUs (AMD EPYC).", "r²SCAN relaxations and single points along a slip, in the DFT code, 2 runs (17 atoms): 165 to 1,400 s each on 16 vCPUs (AMD EPYC).", "a search of a guest's sites and forms on the learned potential PET-MAD (102 atoms): 19 s on 16 vCPUs (Intel Xeon).", "r²SCAN runs of the wide cell without a guest, in the DFT code, 2 runs (102 atoms): 197 to 457 s each on 16 vCPUs (AMD EPYC, Intel Xeon).", "r²SCAN relaxation and single point of a guest at one site, in the DFT code, 5 runs (102 atoms): 1,391 to 2,018 s each on 16 vCPUs (AMD EPYC 9755, Intel Xeon 6975P-C).", "PBEsol search for the perfect crystal's volume, in the DFT code (1 atoms): 5 s on 8 vCPUs (AMD EPYC).", "PBEsol single points on r²SCAN's structures, in the DFT code, 3 runs (102 atoms): 649 to 1,019 s each on 16 vCPUs (Intel Xeon, Intel Xeon 6975P-C).", "RPBE search for the perfect crystal's volume, in the DFT code (1 atoms): 5 s on 8 vCPUs (AMD EPYC).", "RPBE single points on r²SCAN's structures, in the DFT code, 3 runs (102 atoms): 595 to 1,505 s each on 16 vCPUs (AMD EPYC 9755, Intel Xeon)."]}